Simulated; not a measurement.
{"formula": "Sr5Cu2N4", "space_group": "P4/ncc", "property": "Bader charges", "method": {"name": "r²SCAN, with Bader's analysis of the density", "program": "our DFT code", "known_error": "In our tests on over 100 crystals, our DFT code's and VASP's mean charges of an element differed by 0.01 e in the median, and by about 0.3 e at most, in perchlorates, where our DFT code's match a calculation with all the electrons."}, "notes": ["Sites are numbered by element in the order of the structure's list, and are given only where an element's atoms differ by 0.05 e or more.", "A Bader charge is not an oxidation state: in a salt it's usually smaller, and in an alloy it also counts how the atoms share the space.", "Our own script averages the atoms' charges, and gives any maximum of the density on a bond between two like atoms of a non-metal or metalloid to those atoms."], "caution": "The crystal's structure or ground state is in some doubt; see the notes after the results.", "values": {"mean_charges_e": {"Sr": 1.4, "Cu": 0.02, "N": -1.76}, "charges_of_unlike_sites_e": {"Sr1": 1.46, "Sr2": 1.39}, "mean_basin_volumes_Å3": {"Sr": 21.0, "Cu": 23.6, "N": 20.0}}, "structure": {"origin_choice": 2, "cell": {"a": 8.604, "c": 12.569}, "sites": [["Sr", "4c", 0.25, 0.25, 0.1453], ["Sr", "16g", 0.0765, 0.6329, 0.0942], ["Cu", "8f", 0.0923, 0.9077, 0.25], ["N", "16g", 0.0504, 0.6402, 0.8907]], "relaxed_in": "r²SCAN", "starting_structure": "a guess, made by putting other elements into another crystal's structure, and relaxing or resizing it with learned potentials"}, "ground_state": {"method": "r²SCAN", "program": "our DFT code", "energy_above_hull_meV_per_atom": 9, "magnetic_order": "none"}, "notes_on_the_results": {"notes": ["The remaining notes are on the crystal's structure and ground state.", "In r²SCAN, a gap as narrow as this crystal's is often half the real one, or less."]}, "run_times": {"this_property": ["Our DFT code, r²SCAN single point with Bader charges (44 atoms, 36 k-points): 26 s on 16 vCPUs (AMD EPYC)."]}}